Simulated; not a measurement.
{"series": "Adsorption of compounds of Ti on bare AlN(10-10)", "what_changes": "the ligands", "about": "These values are gathered from the members' own records, and the series may have further members that aren't given here. A pair of members is compared in the methods that have both. The methods disagree on it if two put it in opposite orders, each by more than any stated margin, and it's otherwise too close to tell if one is within that margin. Signs are counted likewise. A percentage is null where the mean size is within the margin. Agreement between methods doesn't show that they're right.", "quantities": [{"quantity": "adsorption energy, in eV", "methods_and_checks": ["Plane-wave PAW DFT, with one adsorbate in a periodic slab's cell. A learned potential proposed the poses, r²SCAN+rVV10 relaxed the best, and the other functionals took its lowest structure, which they relaxed again on metals and left as it was elsewhere, so another form may be lower in them. Each value is for the lowest structure found in which the adsorbate stays whole, counted from the clean slab and the free adsorbate, and is negative for binding. A member that reacted in every start, or in effect in its lowest structure, is missing. Reactions weren't searched for and no barrier was calculated, so a member with no remark on a lower product may be only metastable too. Members can also differ in their cell, as each one's coverage shows, and unlike surfaces in their slab's thickness and in how fully they're ended."], "members": [{"member": "TiCl4", "note": "1.1 per nm²; Ti bonded to the surface's N at 1.94 Å, with 4 Ti–Cl bonds much stretched; its class is unchecked against measurements; its own record has a doubt", "r²SCAN+rVV10": -4.75, "rev-vdW-DF2": -4.33, "RPBE-D3": -4.48, "HSE06-D3": -5.22, "ωB97M-V": -4.81}, {"member": "Ti(NMe2)4", "note": "0.6 per nm²; Ti bonded to the surface's N at 2.03 Å, with 2 Ti–N bonds much stretched; its class is unchecked against measurements; its own record has a doubt", "r²SCAN+rVV10": -4.73, "rev-vdW-DF2": -4.2, "RPBE-D3": -4.44, "HSE06-D3": -5.11, "ωB97M-V": -4.99}, {"member": "Ti(OiPr)4", "note": "0.6 per nm²; Ti bonded to the surface's N at 1.96 Å; its class is unchecked against measurements", "r²SCAN+rVV10": -5.54, "rev-vdW-DF2": -4.96, "RPBE-D3": -5.01, "HSE06-D3": -5.93, "ωB97M-V": -5.81}], "agreement": {"margin": 0.05, "all methods": {"on_each_member's_sign": {"agree": 3, "disagree": 0}, "on_each_pair's_order": {"agree": 2, "disagree": 1}}, "rev-vdW-DF2 against r²SCAN+rVV10": {"on_each_member's_sign": {"agree": 3, "disagree": 0}, "on_each_pair's_order": {"agree": 2, "disagree": 0, "too_close_to_tell": 1}, "mean_difference": 0.51, "mean_absolute_difference_as_percent_of_the_mean_size": 10.2, "mean_absolute_difference_in_changes_between_members_as_percent_of_their_mean_size": 19.8}, "RPBE-D3 against r²SCAN+rVV10": {"on_each_member's_sign": {"agree": 3, "disagree": 0}, "on_each_pair's_order": {"agree": 2, "disagree": 0, "too_close_to_tell": 1}, "mean_difference": 0.363, "mean_absolute_difference_as_percent_of_the_mean_size": 7.3, "mean_absolute_difference_in_changes_between_members_as_percent_of_their_mean_size": 32.1}, "HSE06-D3 against r²SCAN+rVV10": {"on_each_member's_sign": {"agree": 3, "disagree": 0}, "on_each_pair's_order": {"agree": 2, "disagree": 0, "too_close_to_tell": 1}, "mean_difference": -0.413, "mean_absolute_difference_as_percent_of_the_mean_size": 8.3, "mean_absolute_difference_in_changes_between_members_as_percent_of_their_mean_size": 11.1}, "ωB97M-V against r²SCAN+rVV10": {"on_each_member's_sign": {"agree": 3, "disagree": 0}, "on_each_pair's_order": {"agree": 2, "disagree": 0, "too_close_to_tell": 1}, "mean_difference": -0.197, "mean_absolute_difference_as_percent_of_the_mean_size": 3.9, "mean_absolute_difference_in_changes_between_members_as_percent_of_their_mean_size": 25.9}}}]}